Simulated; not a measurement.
{"formula": "TiMoRe", "space_group": "Cmcm", "property": "plasma frequency and Fermi velocity", "method": {"name": "r²SCAN", "program": "The DFT code and BoltzTraP2 26.3.1", "known_error": "In our tests on 28 metals, its plasma frequencies missed the measured ones by 13% in the median and were mostly too high, most of all in the magnets Fe and FeSn, at 1.7 and 2.6 times the measured."}, "notes": ["BoltzTraP2 interpolated the bands from 1008 irreducible k-points. The sums over the Fermi surface are at 300 K, without spin–orbit coupling. The plasma frequency is Drude's, unscreened. All electrons are taken to have one mean free path λ, which isn't calculated. Correlations that make electrons heavier are left out."], "structure": {"cell": {"a": 3.117, "b": 13.436, "c": 4.372}, "sites": [["Ti", "4c", 0, 0.0798, 0.25], ["Mo", "4c", 0, 0.7546, 0.25], ["Re", "4c", 0, 0.414, 0.25]], "relaxed_in": "r²SCAN", "starting_structure": "a guess, made by putting other elements into another crystal's structure, and relaxing or resizing it with learned potentials"}, "values": {"plasma_frequency_eV": 5.73, "rms_fermi_velocity_1e5_m_per_s": 6.78, "resistivity_times_mean_free_path_1e-16_ohm_m2": 10.5, "lowest_plasma_frequency_eV": 4.31, "highest_plasma_frequency_eV": 6.63, "resistivity_times_mean_free_path_along_best_axis_1e-16_ohm_m2": 7.84, "resistivity_times_mean_free_path_along_worst_axis_1e-16_ohm_m2": 18.3}, "ground_state": {"method": "r²SCAN", "program": "dft", "energy_above_hull_meV_per_atom": 0, "magnetic_order": "none"}, "notes_on_the_results": {"notes": ["The plasma frequency is 6.63 eV along c, 5.98 along a and 4.31 along b, with a root mean square of 5.73. On their own k-mesh, these sums have 0.42 states per eV and atom at the Fermi level.", "The resistivity times λ is 7.84 × 10⁻¹⁶ Ω m² along c, 9.75 along a and 18.3 along b, with a harmonic mean of 10.5."]}, "run_times": {"this_property": ["r²SCAN single point with band energies, 3 runs (6 atoms, 560 k-points): from 20 s (bands at 168 k-points) to 27 s (bands at 320 k-points) on 4 vCPUs (Intel Xeon), summing to 71 s.", "r²SCAN single point with band energies, 2 runs (6 atoms, 560 k-points): 7 s (bands at 375 k-points) and 14 s (bands at 1,008 k-points) on 16 vCPUs (Intel Xeon).", "BoltzTraP2, band interpolation and Boltzmann transport, 3 runs (6 atoms): from 9 s (6 bands, 168 irreducible k-points) to 24 s (10 bands, 375 irreducible k-points) on 4 vCPUs (Intel Xeon), summing to 52 s.", "Together these used 14 vCPU-minutes."]}}